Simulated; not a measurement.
{"formula": "BaLa4Si3O13", "space_group": "P6_3", "property": "dielectric response", "method": {"name": "r²SCAN perturbation theory, at 0 K", "program": "dft", "known_error": "In our tests against measurements, in r²SCAN, electronic permittivities of main-group and closed-shell compounds were typically 4% too high (65 crystals), and static ones from 20 to 40 were 16% off (20, mostly measured at room temperature)."}, "notes": ["The indices and the reflectance, at normal incidence, hold well below the gap and above the vibrations, and the polarisability is by Clausius and Mossotti's relation. A single permittivity is a mean over directions, and the single index and the reflectance follow from the mean electronic permittivity. The principal indices are listed lowest first, and the birefringence is their spread.", "Tensors have x along a and y in the plane of a and b, and a Born tensor is that of the atom at its site's listed position, with a row for each direction of the field. An element's sites are numbered in the structure's order.", "The listed frequencies are harmonic, at Γ and transverse, with each degenerate set given once. Stability away from Γ wasn't calculated.", "The static permittivity is for a cell that keeps its shape, so it leaves out any part from a piezoelectric strain.", "The remaining notes are on the crystal's structure and ground state.", "The gap in r²SCAN is typically 20 to 30% too narrow, by our tests."], "values": {"static_permittivity": 20.3, "electronic_permittivity": 3.53, "ionic_permittivity": 16.8, "refractive_index": 1.88, "principal_refractive_indices": [1.861, 1.888, 1.888], "birefringence": 0.026, "reflectance_below_the_gap": 0.093, "electronic_polarisability_Å3_per_formula_unit": 33.2, "static_permittivity_tensor": [[23.2, 0, 0], [0, 23.2, 0], [0, 0, 14.6]], "electronic_permittivity_tensor": [[3.56, 0, 0], [0, 3.56, 0], [0, 0, 3.46]], "born_charges_e": [{"site": "Ba", "mean": 2.7, "tensor": [[2.59, -0.01, 0], [0.01, 2.59, 0], [0, 0, 2.92]]}, {"site": "La1", "mean": 4.18, "tensor": [[4.03, -0.02, 0], [0.02, 4.03, 0], [0, 0, 4.49]]}, {"site": "La2", "mean": 4.09, "tensor": [[4.1, -0.21, -0.03], [-0.17, 4.22, 0.05], [-0.03, 0.04, 3.94]]}, {"site": "Si", "mean": 3.1, "tensor": [[3.17, 0.15, 0.04], [-0.01, 3.3, 0.13], [0.12, 0.19, 2.82]]}, {"site": "O1", "mean": -2.61, "tensor": [[-3.32, 0.08, 0], [-0.08, -3.32, 0], [0, 0, -1.18]]}, {"site": "O2", "mean": -2.13, "tensor": [[-1.87, 0.16, -0.1], [0.21, -1.85, 0.29], [-0.09, 0.21, -2.67]]}, {"site": "O3", "mean": -2.11, "tensor": [[-1.88, 0.17, 0.09], [0.2, -1.84, -0.27], [0.07, -0.22, -2.62]]}, {"site": "O4", "mean": -2.18, "tensor": [[-2.2, 0.2, -0.2], [0.27, -2.67, -0.16], [-0.2, -0.18, -1.69]]}, {"site": "O5", "mean": -2.19, "tensor": [[-2.8, -0.13, 0.38], [-0.13, -1.9, 0.01], [0.35, 0.03, -1.86]]}], "infrared_active_frequencies_cm-1": [37, 87, 97, 103, 108, 110, 143, 152, 158, 174, 187, 188, 199, 204, 222, 229, 236, 249, 258, 268, 363, 380, 391, 436, 444, 479, 499, 506, 518, 523, 530, 838, 840, 860, 866, 903, 908, 935, 940], "permittivity_that_each_adds": [6.34, 0.0, 0.16, 0.05, 0.7, 0.42, 0.71, 0.08, 0.79, 0.03, 2.73, 0.18, 1.84, 0.03, 1.07, 0.12, 0.03, 0.0, 0.04, 0.0, 0.08, 0.01, 0.29, 0.0, 0.15, 0.19, 0.05, 0.0, 0.0, 0.18, 0.0, 0.0, 0.0, 0.18, 0.03, 0.31, 0.01, 0.0, 0.02], "other_optical_frequencies_cm-1": [61, 86, 88, 100, 115, 117, 128, 145, 151, 165, 177, 180, 194, 207, 210, 213, 218, 222, 224, 240, 249, 259, 273, 278, 359, 360, 381, 409, 442, 477, 503, 512, 529, 536, 553, 838, 845, 872, 884, 898, 903, 919, 987], "highest_polar_longitudinal_frequency_cm-1": 982}, "structure": {"cell": {"a": 9.77, "c": 7.351}, "sites": [["Ba", "2b", "1/3", "2/3", 0.0004], ["La", "2b", "1/3", "2/3", 0.4985], ["La", "6c", 0.0113, 0.2422, 0.753], ["Si", "6c", 0.0267, 0.3941, 0.2489], ["O", "2a", 0, 0, 0.2411], ["O", "6c", 0.0771, 0.3275, 0.4265], ["O", "6c", 0.0962, 0.3453, 0.0733], ["O", "6c", 0.1129, 0.5858, 0.2716], ["O", "6c", 0.1639, 0.6884, 0.7281]], "relaxed_in": "r²SCAN", "starting_structure": "a guess, made by putting other elements into another crystal's structure, and relaxing or resizing it with learned potentials"}, "ground_state": {"method": "r²SCAN", "program": "dft", "energy_above_hull_meV_per_atom": 0, "magnetic_order": "none"}, "notes_on_the_results": {"notes": ["Of the 16.8 that the ions add to the mean permittivity, 6.34 comes from the vibration at 37 cm⁻¹ (kinetic energy 56% La and 33% O), 2.73 from that at 187 cm⁻¹ (67% O, 19% La and 11% Si) and 1.84 from that at 199 cm⁻¹ (55% O, 19% La and 17% Si). The polar vibrations' mean frequency, weighted by what each adds and taken over inverse squares, is 58 cm⁻¹.", "The lowest optical vibration's kinetic energy is 56% La and 33% O, and the highest one's 55% O and 45% Si."]}, "run_times": {"this_property": ["r²SCAN DFPT Γ-point phonons, permittivity and Born charges with their ground state (42 atoms, 3×3×3 k-mesh, further k-points of its own for the field's response): 4.2 min on 16 vCPUs (Intel Xeon)."]}}